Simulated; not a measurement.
{"formula": "Zr2TaAl", "space_group": "P4/mmm", "property": "Bader charges", "method": {"name": "r²SCAN, with Bader's analysis of the density", "program": "our DFT code", "known_error": "In our tests on over 100 crystals, our DFT code's and VASP's mean charges of an element differed by 0.01 e in the median, and by about 0.3 e at most, in perchlorates, where our DFT code's match a calculation with all the electrons."}, "notes": ["A Bader charge is not an oxidation state: in a salt it's usually smaller, and in an alloy it also counts how the atoms share the space.", "Our own script averages the atoms' charges, and gives any maximum of the density on a bond between two like atoms of a non-metal or metalloid to those atoms.", "Electrons between the atoms, as in an electride, count as an atom's unless the density has a maximum there.", "The values leave out spin–orbit coupling."], "values": {"mean_charges_e": {"Zr": 0.9, "Ta": -0.92, "Al": -0.89}, "mean_basin_volumes_Å3": {"Zr": 16.9, "Ta": 24.3, "Al": 21.7}}, "structure": {"cell": {"a": 3.495, "c": 6.532}, "sites": [["Zr", "2g", 0, 0, 0.2484], ["Ta", "1c", 0.5, 0.5, 0], ["Al", "1d", 0.5, 0.5, 0.5]], "relaxed_in": "r²SCAN", "starting_structure": "a guess, made by putting other elements into a known structure and scaling its cell"}, "ground_state": {"method": "r²SCAN", "program": "our DFT code", "energy_above_hull_meV_per_atom": 125, "magnetic_order": "none"}, "run_times": {"this_property": ["Our DFT code, r²SCAN single point with Bader charges (4 atoms, 2,560 k-points): 18 s on 4 vCPUs (AMD EPYC)."]}}